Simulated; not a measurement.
{"formula": "SrGeV2O8", "space_group": "C2/c", "property": "band gap", "method": {"name": "HSE06, without phonons or spin–orbit coupling, but for the values that name the coupling", "program": "dft"}, "notes": ["HSE06's band edges were sought on its k-mesh, at points where the ground state's bands lie at or near their edges, and where its own levels pointed to a narrower gap. So a place that symmetry doesn't fix is usually taken from those bands, and is only rough.", "Coordinates of k are in the reciprocal axes of the conventional cell."], "values": {"band_gap_eV": 4.73, "gap_type": "indirect", "valence_top_at": "zone-boundary point k = (1, 0, 0)", "conduction_bottom_at": "near k = (0.92, 0.37, 0)", "least_direct_gap_eV": 4.96, "least_direct_gap_at": "near k = (1, 0.1, −0.01)", "band_gap_with_spin_orbit_eV": 4.73}, "structure": {"cell": {"a": 16.304, "b": 5.492, "c": 8.427, "beta": 119.12}, "sites": [["Sr", "4e", 0, 0.669, 0.25], ["Ge", "4c", 0.25, 0.25, 0], ["V", "8f", 0.1469, 0.2305, 0.2655], ["O", "8f", 0.0405, 0.28, 0.0954], ["O", "8f", 0.1444, 0.0536, 0.8613], ["O", "8f", 0.1686, 0.4755, 0.414], ["O", "8f", 0.2274, 0.225, 0.1954]], "relaxed_in": "r²SCAN", "starting_structure": "a guess, made by putting other elements into another crystal's structure, and relaxing or resizing it with learned potentials"}, "ground_state": {"method": "r²SCAN", "program": "dft", "energy_above_hull_meV_per_atom": 0, "band_gap_eV": 3.54, "magnetic_order": "none"}, "notes_on_the_results": {"notes": ["Spin–orbit coupling doesn't change the gap in r²SCAN on this structure, and so is taken not to change HSE06's."], "on_the_method": {"known_error": "In our tests on 35 oxides of early transition metals to which it gave over 4 eV, HSE06's gap was always wider than the measured one, mostly an edge of absorption, by 1.0 eV on average."}}, "run_times": {"this_property": ["HSE06 single point with band energies (24 atoms, 30 k-points, bands at 6 k-points): 39 s on 16 vCPUs (AMD EPYC).", "r²SCAN+SOC single point with band energies (24 atoms, 36 k-points, with a search for the band edges over many further k-points): 24 s on 16 vCPUs (AMD EPYC).", "Together these used 17 vCPU-minutes.", "Of these, the runs added for a study of the band edges with spin–orbit coupling (methods run: r²SCAN+SOC) used 6.4 vCPU-minutes.", "A calculation may also rest on runs that weren't added for it."]}}